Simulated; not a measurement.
{"title": "Ordered monolayers of R–NH₂ (R = phenyl) on bare Al(111)", "method": "Plane-wave PAW DFT in VASP 6.6.1, at 0 K with no vibrations. rev-vdW-DF2 relaxed the structures, and r²SCAN+rVV10, optB88-vdW and BEEF-vdW are single points on those. The three vdW-DFs use VASP's recommended PAW datasets at 500 eV, and r²SCAN+rVV10 harder ones at 600 eV. The single points have real-space projectors, a dipole correction and on a metal a finer mesh of k-points than the relaxations. Smearing is Gaussian, of 0.15 eV on a metal and otherwise 0.03, and energies are extrapolated to none. At each density, rigid molecules with extended chains were packed from random starts, the learned potential PET-MAD-S with D3 relaxed and varied the best of those, and DFT relaxed the lowest few. The free molecule is the lowest of up to four conformers, with its chain extended.", "known_errors": "This kind of calculation missed our marks against measured monolayers, each of which was compared at its measured density, or else at the one with the lowest energy per molecule. For 33 layers the change of work function was off by 0.5 to 0.6 eV (69 to 87%, by the functional), mostly too negative, which is about as poor as guessing one value. Only 8 of those were measured from a clean face, and there rev-vdW-DF2 was off by 0.4 eV (56%). The tilts of 22 were off by 23° (109%), mostly too large. The thicknesses of 13 were off by 18%, and the densities of 18 by 19%, both mostly too small. The energies are unchecked. A second, harder search of 55 random layers found a packing over 0.1 eV lower for 3 of them, by up to 0.3 eV (16%). It moved their changes of work function, which depend strongly on the packing, by about 0.14 eV (12%) on average, and by up to 1.6 eV. Finer k-points moved 16 layers' energies by at most 0.02 eV (0.3% on average). The layer is a perfect crystal with at most three molecules in its cell, on a flat face. So small a cell can space the heads unevenly, which overstates a layer's crowding. A real layer has disordered chains, domains and pinholes, and may rebuild the face, as thiolates do on Cu, Ag and Au by binding adatoms. The search started from the stated form of the head, with acidic protons free to move, so another form may be lower. No barrier to forming the layer, or to its falling apart, was calculated. The energies leave out the entropy that a gas loses on binding, and any solvent, so they don't by themselves say which density forms. ", "face": {"name": "bare Al(111)", "made": "The slab was cut from the bulk crystal, with 4 atomic layers. The lowest 2 are held at the bulk's places. It keeps the lattice constants of r²SCAN+rVV10, and was relaxed again in each layer's own cell.", "known_error": "This slab is thin: in single points with six more planes, three layers bound 0.05 to 0.14 eV (3 to 4%) more weakly, and their changes of work function were up to 0.1 eV (8%) more negative."}, "molecule": {"formula": "C₆H₇N", "smiles": "Nc1ccccc1", "R": "phenyl"}, "equation": "R–NH₂ → RNH₂*", "notation": "* marks what is on the face, and a negative energy is downhill from the clean face and the gas. A tilt is from the face's normal, and the thickness runs from the clean face's highest atom to each molecule's highest, both other than H, and is averaged over the cell's molecules. The change of work function is that of the vacuum level over the face, against that under the slab.", "layers": [{"molecules_per_nm²": 4.84, "area_per_molecule_Å²": 20.7, "molecules_in_the_cell": 2, "k_points": "6×8", "energy_of_the_equation_per_molecule_eV": {"rev-vdW-DF2": -0.8, "r²SCAN+rVV10": -0.84, "optB88-vdW": -0.95, "BEEF-vdW": -0.48}, "energy_per_area_in_rev-vdW-DF2_eV_per_nm²": -3.9, "change_of_work_function_eV": {"rev-vdW-DF2": -1.52, "r²SCAN+rVV10": -1.62, "optB88-vdW": -1.52, "BEEF-vdW": -1.52}, "work_function_of_the_clean_slab_eV": {"rev-vdW-DF2": 4.24, "r²SCAN+rVV10": 4.16, "optB88-vdW": 4.21, "BEEF-vdW": 4.28}, "tilt_of_each_tail_degrees": [15, 41], "thickness_Å": 6.5, "each_molecule's_bonds_to_the_face_Å": ["none", "N–Al 2.13"], "packings_relaxed_with_the_potential": 80, "DFT's_other_packings_above_it_eV_per_molecule": [0.06], "notes_on_the_results": {"doubts": ["Not every molecule has a bond to the face, going by distances."]}}, {"molecules_per_nm²": 4.15, "area_per_molecule_Å²": 24.1, "molecules_in_the_cell": 2, "k_points": "4×9", "energy_of_the_equation_per_molecule_eV": {"rev-vdW-DF2": -0.9, "r²SCAN+rVV10": -0.91, "optB88-vdW": -1.05, "BEEF-vdW": -0.6}, "energy_per_area_in_rev-vdW-DF2_eV_per_nm²": -3.7, "change_of_work_function_eV": {"rev-vdW-DF2": -1.41, "r²SCAN+rVV10": -1.48, "optB88-vdW": -1.41, "BEEF-vdW": -1.4}, "work_function_of_the_clean_slab_eV": {"rev-vdW-DF2": 4.23, "r²SCAN+rVV10": 4.15, "optB88-vdW": 4.21, "BEEF-vdW": 4.27}, "tilt_of_each_tail_degrees": [45, 53], "thickness_Å": 5.9, "each_molecule's_bonds_to_the_face_Å": ["none", "N–Al 2.16"], "packings_relaxed_with_the_potential": 80, "DFT's_other_packings_above_it_eV_per_molecule": [0.11, 0.13], "notes_on_the_results": {"doubts": ["Not every molecule has a bond to the face, going by distances."]}}, {"molecules_per_nm²": 3.63, "area_per_molecule_Å²": 27.6, "molecules_in_the_cell": 1, "k_points": "7×8", "energy_of_the_equation_per_molecule_eV": {"rev-vdW-DF2": -0.83, "r²SCAN+rVV10": -0.84, "optB88-vdW": -0.95, "BEEF-vdW": -0.49}, "energy_per_area_in_rev-vdW-DF2_eV_per_nm²": -3.0, "change_of_work_function_eV": {"rev-vdW-DF2": -1.78, "r²SCAN+rVV10": -1.92, "optB88-vdW": -1.77, "BEEF-vdW": -1.78}, "work_function_of_the_clean_slab_eV": {"rev-vdW-DF2": 4.25, "r²SCAN+rVV10": 4.17, "optB88-vdW": 4.23, "BEEF-vdW": 4.29}, "tilt_of_each_tail_degrees": [48], "thickness_Å": 5.2, "each_molecule's_bonds_to_the_face_Å": ["N–Al 2.23"], "packings_relaxed_with_the_potential": 56, "DFT's_other_packings_above_it_eV_per_molecule": [0.01, 0.03]}], "between_the_densities": {"molecules_per_nm²_with_the_lowest_energy_per_molecule": {"rev-vdW-DF2": 4.15, "r²SCAN+rVV10": 4.15, "optB88-vdW": 4.15, "BEEF-vdW": 4.15}, "one_density_is_within_0.05_eV_of_the_lowest_in_every_method": true, "energy_of_each_added_molecule_eV": {"from 3.63 to 4.15 per nm²": {"rev-vdW-DF2": -1.4, "r²SCAN+rVV10": -1.4, "optB88-vdW": -1.7, "BEEF-vdW": -1.4}, "from 4.15 to 4.84 per nm²": {"rev-vdW-DF2": -0.2, "r²SCAN+rVV10": -0.5, "optB88-vdW": -0.4, "BEEF-vdW": 0.2}}, "note": "An added molecule's energy is a small difference between two layers, which magnifies their errors several times."}, "structure_of_one_layer": {"molecules_per_nm²": 3.63, "cell_Å": [[-5.641, 0.0, 0.0], [0.0, -4.885, 0.0], [0.0, 0.0, 30.0]], "atoms_Å": ["Al -2.82 -3.26 1.00 held", "Al -1.41 -4.07 3.30 held", "Al 0.01 0.00 5.69", "Al -4.22 -0.83 8.24", "Al 0.00 -3.26 1.00 held", "Al -4.23 -4.07 3.30 held", "Al -2.84 -0.01 5.67", "Al -1.40 -0.80 7.99", "Al -1.41 -0.81 1.00 held", "Al 0.00 -1.63 3.30 held", "Al -4.24 -2.41 5.68", "Al -2.83 -3.25 7.96", "Al -4.23 -0.81 1.00 held", "Al -2.82 -1.63 3.30 held", "Al -1.41 -2.44 5.67", "Al 0.02 -3.25 8.01", "N -4.17 -5.46 10.45", "C -3.95 -6.51 11.41", "C -4.95 -6.85 12.33", "C -4.72 -7.87 13.26", "C -3.50 -8.56 13.28", "C -2.52 -8.22 12.35", "C -2.73 -7.21 11.41", "H -3.41 -4.76 10.49", "H -5.04 -4.96 10.64", "H -5.89 -6.31 12.33", "H -5.50 -8.11 13.99", "H -3.33 -9.35 14.00", "H -1.56 -8.76 12.34", "H -1.96 -6.95 10.68"]}, "run_times": ["rev-vdW-DF2 relaxation of a molecule in VASP, with the learned potential PET-MAD-S choosing the steps (14 atoms): 173 s on 32 vCPUs (AMD EPYC).", "single points of a molecule in VASP, in rev-vdW-DF2, optB88-vdW, BEEF-vdW (14 atoms): 214 s on 32 vCPUs (AMD EPYC).", "single points of a molecule in VASP, in r²SCAN+rVV10 (14 atoms): 139 s on 32 vCPUs (AMD EPYC).", "search over packings with the learned potential PET-MAD-S and D3, 2 runs (52 to 56 atoms): 227 to 328 s each on 32 vCPUs (AMD EPYC, Intel Xeon).", "rev-vdW-DF2 relaxation in VASP, with the learned potential PET-MAD-S choosing the steps, 6 runs (52 to 56 atoms): 338 to 1,088 s each on 32 vCPUs (AMD EPYC, Intel Xeon).", "rev-vdW-DF2 relaxation in VASP, with the learned potential PET-MAD-S choosing the steps, 12 runs (16 to 30 atoms): 295 to 852 s each on 16 vCPUs (AMD EPYC, Intel Xeon).", "single points in VASP, in rev-vdW-DF2, optB88-vdW, BEEF-vdW, 3 runs (52 to 56 atoms): 1,018 to 1,058 s each on 32 vCPUs (AMD EPYC).", "single points in VASP, in r²SCAN+rVV10, 6 runs (16 to 56 atoms): 565 to 1,772 s each on 32 vCPUs (AMD EPYC, Intel Xeon).", "single points in VASP, in rev-vdW-DF2, with spin, 2 runs (52 to 56 atoms): 308 to 392 s each on 32 vCPUs (AMD EPYC, Intel Xeon).", "single points in VASP, in rev-vdW-DF2, optB88-vdW, BEEF-vdW, 7 runs (16 to 30 atoms): 315 to 906 s each on 16 vCPUs (AMD EPYC, Intel Xeon).", "search over packings with the learned potential PET-MAD-S and D3 (30 atoms): 107 s on 16 vCPUs (Intel Xeon).", "single points in VASP, in rev-vdW-DF2, with spin (30 atoms): 184 s on 16 vCPUs (AMD EPYC)."]}